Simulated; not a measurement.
{"formula": "Ac3AlVS7", "space_group": "P6_3", "property": "Bader charges", "method": {"name": "r²SCAN, with Bader's analysis of the density", "program": "our DFT code", "known_error": "In our tests on over 100 crystals, our DFT code's and VASP's mean charges of an element differed by 0.01 e in the median, and by about 0.3 e at most, in perchlorates, where our DFT code's match a calculation with all the electrons."}, "notes": ["Sites are numbered by element in the order of the structure's list, and are given only where an element's atoms differ by 0.05 e or more.", "A Bader charge is not an oxidation state: in a salt it's usually smaller, and in an alloy it also counts how the atoms share the space.", "Our own script averages the atoms' charges, and gives any maximum of the density on a bond between two like atoms of a non-metal or metalloid to those atoms.", "The values leave out spin–orbit coupling.", "The remaining notes are on the crystal's structure and ground state.", "r²SCAN can choose the wrong magnetic order, or give one to a crystal that really has none."], "caution": "The crystal's structure or ground state is in some doubt; see the notes after the results.", "values": {"mean_charges_e": {"Al": 2.35, "Ac": 2.11, "V": 1.27, "S": -1.42}, "charges_of_unlike_sites_e": {"S1": -1.49, "S2": -1.36, "S3": -1.46}, "mean_basin_volumes_Å3": {"Al": 4.9, "Ac": 24.2, "V": 11.1, "S": 29.5}}, "structure": {"cell": {"a": 10.619, "c": 6.048}, "sites": [["Al", "2b", "1/3", "2/3", 0], ["Ac", "6c", 0.132, 0.3728, 0.5781], ["V", "2a", 0, 0, 0.3552], ["S", "2b", "1/3", "2/3", 0.3654], ["S", "6c", 0.079, 0.2228, 0.1068], ["S", "6c", 0.1097, 0.5903, 0.8608]], "relaxed_in": "r²SCAN", "starting_structure": "a guess, made by putting other elements into another crystal's structure, and relaxing or resizing it with learned potentials"}, "ground_state": {"method": "r²SCAN", "program": "our DFT code", "energy_above_hull_meV_per_atom": 0, "magnetic_order": "antiferromagnetic"}, "notes_on_the_results": {"notes": ["The remaining notes are on the crystal's structure and ground state.", "Without a U, the gap in r²SCAN of a compound with moments on an open d shell can be several times too narrow."]}, "run_times": {"this_property": ["Our DFT code, r²SCAN single point with Bader charges (24 atoms, 96 k-points, spin-polarised): 1.7 min on 16 vCPUs (Intel Xeon)."]}}